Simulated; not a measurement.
{"formula": "Y4Ni2Zn5", "space_group": "P2/m", "property": "plasma frequency and Fermi velocity", "method": {"name": "r²SCAN", "program": "The DFT code and BoltzTraP2 26.3.1", "known_error": "In our tests on 28 metals, its plasma frequencies missed the measured ones by 13% in the median and were mostly too high, most of all in the magnets Fe and FeSn, at 1.7 and 2.6 times the measured."}, "notes": ["BoltzTraP2 interpolated the bands from 5418 irreducible k-points. The sums over the Fermi surface are at 300 K, without spin–orbit coupling. The plasma frequency is Drude's, unscreened. All electrons are taken to have one mean free path λ, which isn't calculated. Correlations that make electrons heavier are left out."], "values": {"plasma_frequency_eV": 3.89, "rms_fermi_velocity_1e5_m_per_s": 4.13, "resistivity_times_mean_free_path_1e-16_ohm_m2": 14.6, "lowest_plasma_frequency_eV": 3.17, "highest_plasma_frequency_eV": 4.49, "resistivity_times_mean_free_path_along_best_axis_1e-16_ohm_m2": 11.6, "resistivity_times_mean_free_path_along_worst_axis_1e-16_ohm_m2": 19.4}, "structure": {"cell": {"a": 6.911, "b": 3.587, "c": 8.884, "beta": 93.76}, "sites": [["Y", "2m", 0.253, 0, 0.556], ["Y", "2m", 0.3322, 0, 0.1392], ["Ni", "2n", 0.4378, 0.5, 0.3634], ["Zn", "1b", 0, 0.5, 0], ["Zn", "2n", 0.062, 0.5, 0.299], ["Zn", "2n", 0.2975, 0.5, 0.8396]], "relaxed_in": "r²SCAN", "starting_structure": "a guess, made by putting other elements into a known structure and scaling its cell"}, "ground_state": {"method": "r²SCAN", "program": "dft", "energy_above_hull_meV_per_atom": 103, "magnetic_order": "none"}, "notes_on_the_results": {"notes": ["The plasma frequency is 4.49 eV along b, 3.91 at 13° from the normal to the ab plane and 3.17 at 13° from a, with a root mean square of 3.89. On their own k-mesh, these sums have 0.68 states per eV and atom at the Fermi level.", "The resistivity times λ is 11.6 × 10⁻¹⁶ Ω m² along b, 14.7 at 10° from the normal to the ab plane and 19.4 at 10° from a, with a harmonic mean of 14.6."]}, "run_times": {"this_property": ["r²SCAN single point with band energies, 13 runs (11 atoms, 216 k-points): from 12 s (bands at 95 k-points) to 56 s (bands at 698 k-points) on 16 vCPUs (AMD EPYC), summing to 6.3 min.", "BoltzTraP2, band interpolation and Boltzmann transport, 4 runs (11 atoms, 10 bands): from 3 s (95 irreducible k-points) to 25 s (1,844 irreducible k-points) on 4 vCPUs (AMD EPYC), summing to 39 s.", "BoltzTraP2, band interpolation and Boltzmann transport (11 atoms, 10 bands, 5,418 irreducible k-points): 76 s on 32 vCPUs (AMD EPYC).", "Together these used 2.4 vCPU-hours."]}}